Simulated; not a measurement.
{"material": "P6₃/mmc Ti₂AlC(0001) on I4₁/amd SrCu₂O₂(100)", "family": "metals on semiconductors and insulators", "design": {"substrate": "SrCu2O2", "film": "Ti2AlC", "fit": 1}, "method": "One abrupt interface between two stoichiometric slabs in vacuum, at 0 K, with the film strained to the substrate. Indices are on the axes of each space group's standard setting. Each crystal was relaxed beforehand in r²SCAN+rVV10 in VASP. The learned potential PET-MAD ranked its faces and endings, and with D3 chose the arrangement, and but for magnetic metals and some other magnets set the film's thinning and inner displacements and each slab's far face, which DFT holds as they are. r²SCAN+rVV10 in our DFT code (PAW, 480 eV, dipole correction) relaxed up to 6 Å on each side of the interface, and the same atoms of each slab alone, for up to three pairs of endings. The values are those of the pair with the highest work of separation less the cost of its two cuts, which is the potential's less what the bare slabs gain in DFT. Band edges are those of the unstrained bulk crystals in HSE06, plus any spin–orbit shift from r²SCAN in VASP, lined up by the atoms' potentials in each slab's middle, and followed to the interface along any field there.", "check_against_measurements": {"summary": "The barriers were compared with published measurements on 249 pairs, whatever face was measured and with a pair's two barriers related by its measured gap, and were 0.45 eV off for electrons and 0.53 for holes (root mean square), with the largest misses on wide gaps. Their differences between two substrates under one metal beat predicting none, though for electrons only narrowly without the gaps of over 5 eV, but those between two metals on one substrate didn't: they were 0.44 eV off against 0.38, though 70% of those measured at 0.2 eV or more had the right sign. The works were compared with those of 62 pairs, mostly from liquid drops on ceramics or glass and then raised by 28% (the median by which the solid metals' calculated surface energies exceed their liquids' measured surface tensions), and were 0.76 J/m² too high on average, most of all on nitrides, SiC and diamond, and their differences were worse than predicting none (1.04 against 0.54 J/m²). The dipole is unchecked. Where two metals' barriers were calculated to differ by 0.65 eV or more, the measured difference was typically a third of that, so a ranking of metals is the calculation's, and may not hold in real contacts. The 25 electron barriers that were calculated at 0.6 eV or less, with 1.5 eV or more for holes, were 0.5 eV too low on average. About a fifth of the library was added after this comparison: most of its magnets, ordered alloys and semimetals, every crystal of over 24 atoms, and those with Pr, Nd or a noble gas. Eleven electron barriers with those metals, seven of them Cr's, were then 0.77 eV off, or 0.43 without Cr on BN, which was 2.2 eV too low. Three more were stopped unfinished.", "properties": {"electron barrier": {"bar": "missed, with an error in a change of substrate of 0.63 eV, against a bar of 0.40 and 1.31 for predicting no change", "least_change_taken_as_resolved": "0.65 eV"}, "hole barrier": {"bar": "missed, with an error in a change of substrate of 0.80 eV, against a bar of 0.40 and 1.71 for predicting no change", "least_change_taken_as_resolved": "0.8 eV"}}, "failed": {"a barrier's change between two metals on one substrate": "an error of 0.44 eV, against a bar of 0.40 and 0.38 for predicting no change", "work of separation": "an error in a change of 1.04 J/m², against a bar of 0.45 and 0.54 for predicting no change"}}, "known_limit": "Against measurements of liquid metals on crystals with a gap, this method's works of separation did worse than predicting no change. They are those of ideal, clean faces, and can be many times the measured ones, above all on diamond, SiC and nitrides. Our DFT code often warns that a k-mesh, which is shifted off Γ, lacks the crystal's symmetry. For 107 bulk crystals with that warning, the HSE06 gaps were within 0.1 eV of VASP's. Its effect on the slabs is untested.", "warnings": ["Nothing tests how far the two crystals would react in time, or whether this interface could be grown. Other faces, endings or oxygen contents can give very different values."], "caution": "Some of these results are doubtful; see the notes after them.", "substrate": {"formula": "SrCu2O2", "space_group": "I4_1/amd", "lattice_lengths_A": [5.418, 5.418, 9.833], "face": "(100)", "cells_in_the_ending": 1, "outer_planes_before_relaxing": "Cu, Sr₂Cu₂O₄ at 1.4 Å, Cu₂ at 2.7 Å (the cut goes through a plane of Cu₂, and leaves it partly filled, with Cu)", "on_the_relaxed_bare_face": "each element's outermost atom lies at a depth of 0.0 Å for Cu, 0.4 Å for O and 0.5 Å for Sr", "hse06_gap_eV": 3.09, "r2scan_rvv10_gap_without_spin_orbit_coupling_eV": 2.03, "spin_orbit_coupling_included": true, "bare_ionisation_energy_eV": 4.73, "bare_electron_affinity_eV": 1.64}, "film": {"formula": "Ti2AlC", "space_group": "P6_3/mmc", "lattice_lengths_A": [3.052, 3.052, 13.682], "face": "(0001)", "cells_in_the_ending": 1, "outer_planes_before_relaxing": "Ti, C at 1.1 Å, Ti at 2.3 Å", "on_the_relaxed_bare_face": "each element's outermost atom lies at a depth of 0.0 Å for Ti, 1.1 Å for C and 4.5 Å for Al", "note": "The lattice lengths are the unstrained crystal's, and the bare levels the strained film's.", "bare_work_function_eV": 4.82}, "fit": "13 cells of Ti₂AlC(0001) on 2 of SrCu₂O₂(100), with [2-750] along [010], in 106.6 Å² and 244 atoms; the film is strained by +3.2% and −1.5% in the plane and −0.3% along its normal", "values": {"electron_barrier_eV": 1.01, "hole_barrier_eV": 2.09, "work_of_separation_J_per_m2": 3.61, "shortest_distance_across_A": 1.98, "interface_dipole_eV": 2.17}, "standard_errors": {}, "definitions": {"electron_barrier_eV": "The substrate's conduction edge less the Fermi level.", "hole_barrier_eV": "The Fermi level less the substrate's valence edge.", "work_of_separation_J_per_m2": "The energy to part the interface into two relaxed slabs, with the film still strained.", "shortest_distance_across_A": "The shortest distance between an atom of the substrate and one of the film.", "interface_dipole_eV": "How far joining raises the film's levels against the substrate's, from where a common vacuum level puts them."}, "search": ["the learned potential PET-MAD, with D3's dispersion, relaxed 32 placings of 2 pairs of endings, and has a work of separation of 3.88 J/m² for this one", "SrCu₂O₂ ends, before relaxing and in one cell of its face, in Cu, Sr₂Cu₂O₄ at 1.4 Å, Cu₂ at 2.7 Å (the cut goes through a plane of Cu₂, and leaves it partly filled, with Cu)", "Ti₂AlC ends, before relaxing and in one cell of its face, in Ti, C at 1.1 Å, Ti at 2.3 Å"], "other_endings": [], "bonding": "shortest distance across 1.98 Å (Ti–O, the film's atom first); contacts within 1.17 times their covalent radii and 0.7 Å of both atoms' shortest: Ti–O 14.1 per nm² at 1.98–2.13 Å, Ti–Cu 9.4 per nm² at 2.50–2.79 Å", "structure": {"cell_A": [[-10.836, 0.0, 0.0], [-5.418, -9.833, 0.0], [0.0, 0.0, 44.8]], "symbols": "Cu Sr Sr Cu Cu O O O O Cu Cu Sr Sr Cu Cu O O O O Cu Cu Sr Sr Cu Cu O O O O Cu Cu Sr Sr Cu Cu O O O O Cu Cu Sr Sr Cu Cu O O O O Cu Cu Sr Sr Cu Cu O O O O Cu Cu Sr Sr Cu Cu O O O O Cu Cu Sr Sr Cu Cu O O O O Cu Cu Sr Sr Cu Cu O O O O Cu Cu Sr Sr Cu Cu O O O O Cu Cu Sr Sr Cu Cu O O O O Cu Cu Sr Sr Cu Cu O O O O Cu Cu Sr Sr Cu Cu O O O O Cu Cu Sr Sr Cu Cu O O O O Cu Al Ti C Ti Al Ti C Ti Al Ti C Ti Al Ti C Ti Al Ti C Ti Al Ti C Ti Al Ti C Ti Al Ti C Ti Al Ti C Ti Al Ti C Ti Al Ti C Ti Al Ti C Ti Al Ti C Ti Al Ti C Ti Al Ti C Ti Al Ti C Ti Al Ti C Ti Al Ti C Ti Al Ti C Ti Al Ti C Ti Al Ti C Ti Al Ti C Ti Al Ti C Ti Al Ti C Ti Al Ti C Ti Al Ti C Ti", "substrate_atoms": 140, "positions_from_the_learned_potential_A": [[-10.84, -9.29, 6.87], [-8.13, -7.5, 7.45], [-10.84, -4.94, 7.43], [-9.47, -1.36, 7.39], [-6.79, -1.36, 7.4], [-10.84, -7.45, 7.33], [-8.13, -5.14, 7.46], [-2.71, -0.14, 7.57], [-5.42, -2.55, 7.57], [-8.13, -3.86, 8.74], [-5.42, -8.29, 9.04], [-10.84, -2.48, 10.12], [-2.71, -0.08, 10.14], [-6.77, -6.19, 10.12], [-9.48, -6.19, 10.12], [-8.12, -2.56, 10.06], [-10.84, -9.81, 10.17], [-10.84, -4.94, 10.16], [-8.13, -7.44, 10.13], [-5.42, -8.64, 11.56], [-8.13, -3.74, 11.46], [-8.13, -7.37, 12.86], [-5.42, -4.92, 12.86], [-9.48, -1.23, 12.86], [-6.77, -1.23, 12.86], [-10.84, -7.36, 12.86], [-8.13, -4.93, 12.86], [-8.13, -9.82, 12.86], [-5.42, -2.47, 12.86], [-8.13, -3.69, 14.21], [-10.84, -8.6, 14.21], [-10.84, -2.46, 15.57], [-2.71, 0.0, 15.57], [-6.77, -6.15, 15.57], [-9.48, -6.15, 15.57], [-8.13, -2.44, 15.57], [-5.42, -0.01, 15.57], [-10.84, -4.9, 15.57], [-8.13, -7.39, 15.57], [-10.84, -8.6, 16.92], [-8.13, -3.69, 16.92], [-8.13, -7.37, 18.28], [-10.84, -4.92, 18.28], [-9.48, -1.23, 18.28], [-6.77, -1.23, 18.28], [-10.84, -7.36, 18.28], [-8.13, -4.93, 18.28], [-8.13, -9.82, 18.28], [-5.42, -2.47, 18.28], [-8.12, -3.87, 19.83], [-10.85, -8.55, 19.66], [-10.79, -2.54, 20.93], [-8.11, -9.83, 20.85], [-6.75, -6.04, 20.93], [-9.48, -6.21, 20.98], [-8.15, -2.64, 21.23], [-10.83, -9.79, 21.01], [-10.9, -5.03, 20.96], [-8.05, -7.35, 20.94], [-10.65, -8.54, 22.35], [-8.17, -2.73, 23.17], [-7.77, -7.31, 23.6], [-11.08, -5.29, 23.51], [-9.28, -1.01, 24.54], [-6.56, -1.25, 24.38], [-10.21, -7.53, 23.84], [-7.36, -5.3, 25.35], [-6.64, -8.23, 25.53], [-4.41, -5.94, 25.52], [-10.15, -9.32, 24.67], [-5.42, -9.29, 6.87], [-13.55, -7.5, 7.45], [-5.42, -4.94, 7.43], [-4.05, -1.36, 7.39], [-1.37, -1.36, 7.4], [-5.42, -7.45, 7.33], [-13.55, -5.14, 7.46], [-8.13, -0.14, 7.57], [-10.84, -2.55, 7.57], [-2.71, -3.86, 8.74], [-10.84, -8.29, 9.04], [-5.42, -2.48, 10.12], [-8.13, -0.08, 10.14], [-12.19, -6.19, 10.12], [-4.06, -6.19, 10.12], [-2.71, -2.56, 10.06], [-5.42, -9.81, 10.17], [-5.42, -4.94, 10.16], [-13.54, -7.44, 10.13], [-10.84, -8.64, 11.56], [-2.71, -3.74, 11.46], [-13.55, -7.37, 12.86], [-10.84, -4.92, 12.86], [-4.06, -1.23, 12.86], [-1.35, -1.23, 12.86], [-5.42, -7.36, 12.86], [-13.55, -4.93, 12.86], [-13.55, -9.82, 12.86], [-10.84, -2.47, 12.86], [-2.71, -3.69, 14.21], [-5.42, -8.6, 14.21], [-5.42, -2.46, 15.57], [-8.13, 0.0, 15.57], [-12.19, -6.15, 15.57], [-4.06, -6.15, 15.57], [-2.71, -2.44, 15.57], [-10.84, -0.01, 15.57], [-5.42, -4.9, 15.57], [-13.55, -7.39, 15.57], [-5.42, -8.6, 16.92], [-2.71, -3.69, 16.92], [-13.55, -7.37, 18.28], [-5.42, -4.92, 18.28], [-4.06, -1.23, 18.28], [-1.35, -1.23, 18.28], [-5.42, -7.36, 18.28], [-13.55, -4.93, 18.28], [-13.55, -9.82, 18.28], [-10.84, -2.47, 18.28], [-2.72, -3.72, 19.65], [-5.41, -8.72, 19.52], [-5.42, -2.4, 20.94], [-8.1, -0.13, 20.99], [-12.21, -6.33, 20.97], [-4.06, -6.15, 20.98], [-2.76, -2.39, 20.89], [-10.87, -0.14, 20.88], [-5.36, -4.83, 20.94], [-13.62, -7.48, 20.97], [-5.44, -8.62, 22.09], [-2.55, -2.57, 22.74], [-13.85, -7.69, 23.64], [-5.41, -4.82, 23.58], [-4.18, -1.89, 24.39], [-2.42, -3.42, 24.78], [-5.35, -7.17, 23.13], [-12.42, -6.63, 25.45], [-7.96, -0.16, 23.41], [-10.27, -4.53, 25.51], [-0.87, -1.53, 24.37], [-4.47, -5.95, 37.93], [-4.08, -4.2, 35.7], [-5.75, -4.7, 34.55], [-4.5, -5.96, 33.41], [-4.1, -4.21, 31.17], [-4.53, -5.97, 28.97], [-5.76, -4.7, 27.78], [-4.05, -4.3, 26.66], [-14.47, -8.97, 37.93], [-14.08, -7.22, 35.7], [-4.92, -7.73, 34.55], [-14.51, -8.99, 33.41], [-14.1, -7.23, 31.17], [-14.51, -9.0, 28.88], [-4.91, -7.73, 27.8], [-14.06, -7.05, 26.7], [-8.22, -2.16, 37.93], [-7.83, -0.41, 35.7], [-9.5, -0.92, 34.55], [-8.25, -2.18, 33.41], [-7.85, -0.43, 31.17], [-8.27, -2.19, 28.86], [-9.51, -0.93, 27.73], [-7.85, -0.42, 26.64], [-12.39, -6.7, 37.93], [-12.0, -4.95, 35.7], [-13.67, -5.46, 34.55], [-12.42, -6.72, 33.41], [-12.02, -4.97, 31.17], [-12.41, -6.73, 28.97], [-13.65, -5.43, 27.87], [-11.94, -5.0, 26.64], [-11.56, -9.73, 37.93], [-11.17, -7.98, 35.7], [-12.84, -8.48, 34.55], [-11.59, -9.75, 33.41], [-11.18, -7.99, 31.17], [-11.6, -9.74, 28.89], [-12.83, -8.47, 27.75], [-11.25, -7.86, 26.6], [-5.3, -2.92, 37.93], [-4.91, -1.17, 35.7], [-6.58, -1.68, 34.55], [-5.34, -2.94, 33.41], [-4.93, -1.18, 31.17], [-5.37, -2.93, 28.89], [-6.61, -1.69, 27.73], [-4.93, -1.16, 26.65], [-9.47, -7.46, 37.93], [-9.08, -5.71, 35.7], [-10.75, -6.22, 34.55], [-9.5, -7.48, 33.41], [-9.1, -5.72, 31.17], [-9.51, -7.49, 28.9], [-10.73, -6.21, 27.81], [-9.01, -5.58, 26.62], [-3.22, -0.65, 37.93], [-8.25, -8.73, 35.7], [-9.92, -9.24, 34.55], [-3.25, -0.67, 33.41], [-8.27, -8.75, 31.17], [-3.26, -0.66, 28.92], [-9.93, -9.23, 27.78], [-8.18, -8.73, 26.68], [-2.39, -3.68, 37.93], [-2.0, -1.93, 35.7], [-3.67, -2.43, 34.55], [-2.42, -3.7, 33.41], [-2.01, -1.94, 31.17], [-2.41, -3.68, 28.94], [-3.68, -2.43, 27.8], [-2.03, -1.95, 26.69], [-6.56, -8.21, 37.93], [-6.16, -6.46, 35.7], [-7.83, -6.97, 34.55], [-6.59, -8.23, 33.41], [-6.18, -6.48, 31.17], [-6.57, -8.23, 28.95], [-7.83, -6.97, 27.81], [-6.15, -6.49, 26.6], [-11.14, -1.41, 37.93], [-5.33, -9.49, 35.7], [-1.58, -0.16, 34.55], [-11.17, -1.43, 33.41], [-5.35, -9.5, 31.17], [-11.15, -1.42, 28.89], [-1.57, -0.17, 27.78], [-5.4, -9.44, 26.55], [-10.31, -4.43, 37.93], [-9.91, -2.68, 35.7], [-11.59, -3.19, 34.55], [-10.34, -4.45, 33.41], [-9.93, -2.7, 31.17], [-10.33, -4.44, 28.93], [-11.58, -3.18, 27.79], [-9.98, -2.76, 26.49], [-7.39, -5.19, 37.93], [-7.0, -3.44, 35.7], [-8.67, -3.95, 34.55], [-7.42, -5.21, 33.41], [-7.02, -3.45, 31.17], [-7.41, -5.21, 28.93], [-8.65, -3.93, 27.75], [-7.0, -3.54, 26.52]], "relaxed_positions_A": [[-10.84, -9.29, 6.87], [-8.13, -7.5, 7.45], [-10.84, -4.94, 7.43], [-9.47, -1.36, 7.39], [-6.79, -1.36, 7.4], [-10.84, -7.45, 7.33], [-8.13, -5.14, 7.46], [-2.71, -0.14, 7.57], [-5.42, -2.55, 7.57], [-8.13, -3.86, 8.74], [-5.42, -8.29, 9.04], [-10.84, -2.48, 10.12], [-2.71, -0.08, 10.14], [-6.77, -6.19, 10.12], [-9.48, -6.19, 10.12], [-8.12, -2.56, 10.06], [-10.84, -9.81, 10.17], [-10.84, -4.94, 10.16], [-8.13, -7.44, 10.13], [-5.42, -8.64, 11.56], [-8.13, -3.74, 11.46], [-8.13, -7.37, 12.86], [-5.42, -4.92, 12.86], [-9.48, -1.23, 12.86], [-6.77, -1.23, 12.86], [-10.84, -7.36, 12.86], [-8.13, -4.93, 12.86], [-8.13, -9.82, 12.86], [-5.42, -2.47, 12.86], [-8.13, -3.69, 14.21], [-10.84, -8.6, 14.21], [-10.84, -2.46, 15.57], [-2.71, 0.0, 15.57], [-6.77, -6.15, 15.57], [-9.48, -6.15, 15.57], [-8.13, -2.44, 15.57], [-5.42, -0.01, 15.57], [-10.84, -4.9, 15.57], [-8.13, -7.39, 15.57], [-10.84, -8.6, 16.92], [-8.13, -3.69, 16.92], [-8.13, -7.37, 18.28], [-10.84, -4.92, 18.28], [-9.48, -1.23, 18.28], [-6.77, -1.23, 18.28], [-10.84, -7.36, 18.28], [-8.13, -4.93, 18.28], [-8.13, -9.82, 18.28], [-5.42, -2.47, 18.28], [-8.09, -3.88, 19.83], [-10.84, -8.57, 19.65], [-10.72, -2.53, 20.94], [-8.1, -9.81, 20.87], [-6.74, -6.05, 20.96], [-9.46, -6.19, 20.97], [-8.09, -2.61, 21.2], [-10.84, -9.81, 20.99], [-10.87, -5.01, 20.96], [-8.05, -7.35, 20.92], [-10.64, -8.55, 22.32], [-8.03, -2.5, 23.13], [-7.75, -7.4, 23.66], [-11.12, -5.25, 23.53], [-9.31, -1.0, 24.62], [-6.71, -0.87, 24.49], [-10.21, -7.45, 23.7], [-7.41, -5.33, 25.44], [-6.64, -8.27, 25.6], [-4.45, -6.01, 25.57], [-10.2, -9.17, 24.71], [-5.42, -9.29, 6.87], [-13.55, -7.5, 7.45], [-5.42, -4.94, 7.43], [-4.05, -1.36, 7.39], [-1.37, -1.36, 7.4], [-5.42, -7.45, 7.33], [-13.55, -5.14, 7.46], [-8.13, -0.14, 7.57], [-10.84, -2.55, 7.57], [-2.71, -3.86, 8.74], [-10.84, -8.29, 9.04], [-5.42, -2.48, 10.12], [-8.13, -0.08, 10.14], [-12.19, -6.19, 10.12], [-4.06, -6.19, 10.12], [-2.71, -2.56, 10.06], [-5.42, -9.81, 10.17], [-5.42, -4.94, 10.16], [-13.54, -7.44, 10.13], [-10.84, -8.64, 11.56], [-2.71, -3.74, 11.46], [-13.55, -7.37, 12.86], [-10.84, -4.92, 12.86], [-4.06, -1.23, 12.86], [-1.35, -1.23, 12.86], [-5.42, -7.36, 12.86], [-13.55, -4.93, 12.86], [-13.55, -9.82, 12.86], [-10.84, -2.47, 12.86], [-2.71, -3.69, 14.21], [-5.42, -8.6, 14.21], [-5.42, -2.46, 15.57], [-8.13, 0.0, 15.57], [-12.19, -6.15, 15.57], [-4.06, -6.15, 15.57], [-2.71, -2.44, 15.57], [-10.84, -0.01, 15.57], [-5.42, -4.9, 15.57], [-13.55, -7.39, 15.57], [-5.42, -8.6, 16.92], [-2.71, -3.69, 16.92], [-13.55, -7.37, 18.28], [-5.42, -4.92, 18.28], [-4.06, -1.23, 18.28], [-1.35, -1.23, 18.28], [-5.42, -7.36, 18.28], [-13.55, -4.93, 18.28], [-13.55, -9.82, 18.28], [-10.84, -2.47, 18.28], [-2.72, -3.69, 19.63], [-5.41, -8.76, 19.47], [-5.4, -2.41, 20.9], [-8.08, -0.08, 20.93], [-12.21, -6.28, 20.96], [-4.03, -6.09, 21.02], [-2.78, -2.37, 20.86], [-10.87, -0.13, 20.87], [-5.37, -4.81, 20.96], [-13.6, -7.44, 20.98], [-5.45, -8.5, 21.96], [-2.48, -2.6, 22.69], [-13.95, -7.7, 23.69], [-5.47, -4.78, 23.66], [-3.3, -1.21, 24.53], [-2.59, -3.47, 24.79], [-5.4, -7.05, 23.02], [-12.47, -6.7, 25.53], [-8.15, -0.17, 23.27], [-10.32, -4.56, 25.6], [-0.85, -1.74, 24.44], [-4.53, -6.03, 38.02], [-4.14, -4.28, 35.79], [-5.81, -4.79, 34.64], [-4.56, -6.05, 33.5], [-4.16, -4.3, 31.26], [-4.58, -6.04, 29.06], [-5.8, -4.78, 27.86], [-4.09, -4.37, 26.74], [-14.53, -9.06, 38.02], [-14.14, -7.31, 35.79], [-4.97, -7.82, 34.64], [-14.56, -9.08, 33.5], [-14.16, -7.32, 31.26], [-14.55, -9.06, 28.99], [-4.96, -7.8, 27.88], [-14.11, -7.13, 26.76], [-8.28, -2.25, 38.02], [-7.89, -0.5, 35.79], [-9.56, -1.01, 34.64], [-8.31, -2.27, 33.5], [-7.91, -0.52, 31.26], [-8.3, -2.26, 28.95], [-9.55, -0.98, 27.84], [-7.91, -0.49, 26.72], [-12.45, -6.79, 38.02], [-12.06, -5.04, 35.79], [-13.73, -5.55, 34.64], [-12.48, -6.81, 33.5], [-12.07, -5.05, 31.26], [-12.46, -6.79, 29.06], [-13.71, -5.52, 27.95], [-11.99, -5.07, 26.72], [-11.61, -9.82, 38.02], [-11.22, -8.07, 35.79], [-12.89, -8.57, 34.64], [-11.65, -9.83, 33.5], [-11.24, -8.08, 31.26], [-11.63, -9.82, 28.96], [-12.89, -8.54, 27.84], [-11.33, -7.95, 26.68], [-5.36, -3.01, 38.02], [-4.97, -1.26, 35.79], [-6.64, -1.77, 34.64], [-5.39, -3.03, 33.5], [-4.99, -1.27, 31.26], [-5.39, -3.0, 28.96], [-6.64, -1.75, 27.79], [-4.97, -1.22, 26.64], [-9.53, -7.55, 38.02], [-9.14, -5.8, 35.79], [-10.81, -6.3, 34.64], [-9.56, -7.57, 33.5], [-9.16, -5.81, 31.26], [-9.55, -7.56, 28.95], [-10.79, -6.28, 27.88], [-9.07, -5.64, 26.69], [-3.28, -0.74, 38.02], [-8.31, -8.82, 35.79], [-9.98, -9.33, 34.64], [-3.31, -0.76, 33.5], [-8.32, -8.84, 31.26], [-3.31, -0.73, 28.99], [-9.98, -9.3, 27.82], [-8.2, -8.82, 26.71], [-2.44, -3.77, 38.02], [-2.05, -2.02, 35.79], [-3.72, -2.52, 34.64], [-2.48, -3.78, 33.5], [-2.07, -2.03, 31.26], [-2.45, -3.76, 29.04], [-3.71, -2.5, 27.87], [-2.06, -2.03, 26.78], [-6.61, -8.3, 38.02], [-6.22, -6.55, 35.79], [-7.89, -7.06, 34.64], [-6.64, -8.32, 33.5], [-6.24, -6.57, 31.26], [-6.62, -8.3, 29.04], [-7.87, -7.05, 27.86], [-6.19, -6.57, 26.67], [-11.2, -1.5, 38.02], [-5.39, -9.58, 35.79], [-1.64, -0.25, 34.64], [-11.23, -1.51, 33.5], [-5.41, -9.59, 31.26], [-11.19, -1.48, 28.98], [-1.62, -0.23, 27.85], [-5.43, -9.5, 26.65], [-10.36, -4.52, 38.02], [-9.97, -2.77, 35.79], [-11.64, -3.28, 34.64], [-10.4, -4.54, 33.5], [-9.99, -2.79, 31.26], [-10.37, -4.52, 29.04], [-11.62, -3.26, 27.88], [-10.04, -2.82, 26.6], [-7.45, -5.28, 38.02], [-7.06, -3.53, 35.79], [-8.73, -4.04, 34.64], [-7.48, -5.3, 33.5], [-7.07, -3.54, 31.26], [-7.46, -5.3, 29.02], [-8.7, -4.01, 27.83], [-7.04, -3.63, 26.64]], "largest_force_eV_per_A": 0.065}, "notes_on_the_results": {"warnings": ["SrCu₂O₂'s bare levels, and so the dipole, are those of its partly filled plane, and may be far from a real surface's. So may the line-up, where the crystals hardly bond.", "The joined cell has rearranged, moving an atom of O in SrCu₂O₂ by 4.1 Å, and another search could end elsewhere.", "The crystals have begun to react or mix, and the values include that. These atoms have lost at least half of their shortest bonds to their own crystal, and are bonded to the other: 5 Cu of SrCu₂O₂ (from O to Ti) and 5 O of SrCu₂O₂ (from Cu to Ti)."]}, "run_times": ["structure search with the learned potential PET-MAD and D3 (244 atoms): 476 s on 16 vCPUs (AMD EPYC).", "r²SCAN+rVV10 potentials and edges of a bulk crystal in our DFT code (10 atoms): 8 s on 16 vCPUs (Intel Xeon).", "HSE06 band edges of a bulk crystal in our DFT code (10 atoms): 11 s on 16 vCPUs (AMD EPYC).", "r²SCAN+rVV10 relaxation of a slab in our DFT code, 3 runs (104 to 244 atoms): 151 to 1,192 s each on 16 vCPUs (Intel Xeon).", "r²SCAN+rVV10 single point of a slab in our DFT code (244 atoms): 612 s on 60 vCPUs (Intel Xeon).", "r²SCAN+rVV10 single point of a slab in our DFT code, 2 runs (104 to 140 atoms): 170 to 459 s each on 16 vCPUs (Intel Xeon)."]}